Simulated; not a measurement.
{"formula": "NbRh2", "space_group": "Pnma", "property": "plasma frequency and Fermi velocity", "method": {"name": "r²SCAN", "program": "The DFT code and BoltzTraP2 26.3.1", "known_error": "In our tests on 28 metals, its plasma frequencies missed the measured ones by 13% in the median and were mostly too high, most of all in the magnets Fe and FeSn, at 1.7 and 2.6 times the measured."}, "notes": ["BoltzTraP2 interpolated the bands from 1296 irreducible k-points. The sums over the Fermi surface are at 300 K, without spin–orbit coupling. The plasma frequency is Drude's, unscreened. All electrons are taken to have one mean free path λ, which isn't calculated. Correlations that make electrons heavier are left out."], "values": {"plasma_frequency_eV": 3.55, "rms_fermi_velocity_1e5_m_per_s": 3.24, "resistivity_times_mean_free_path_1e-16_ohm_m2": 13.9, "lowest_plasma_frequency_eV": 2.28, "highest_plasma_frequency_eV": 4.24, "resistivity_times_mean_free_path_along_best_axis_1e-16_ohm_m2": 10.4, "resistivity_times_mean_free_path_along_worst_axis_1e-16_ohm_m2": 27.1}, "structure": {"cell": {"a": 5.505, "b": 3.95, "c": 8.285}, "sites": [["Nb", "4c", 0.1615, 0.25, 0.1022], ["Rh", "4c", 0.1002, 0.25, 0.7618], ["Rh", "4c", 0.1446, 0.25, 0.4238]], "relaxed_in": "r²SCAN", "starting_structure": "a guess, made by putting other elements into another crystal's structure, and relaxing or resizing it with learned potentials"}, "ground_state": {"method": "r²SCAN", "program": "dft", "energy_above_hull_meV_per_atom": 9, "magnetic_order": "none"}, "notes_on_the_results": {"notes": ["The plasma frequency is 4.24 eV along a, 3.83 along b and 2.28 along c, with a root mean square of 3.55. On their own k-mesh, these sums have 0.69 states per eV and atom at the Fermi level.", "The resistivity times λ is 10.4 × 10⁻¹⁶ Ω m² along a, 12.1 along b and 27.1 along c, with a harmonic mean of 13.9."]}, "run_times": {"this_property": ["r²SCAN single point with band energies, 8 runs (12 atoms, 240 k-points): from 8 s (bands at 84 k-points) to 32 s (bands at 320 k-points) on 16 vCPUs, summing to 2.5 min.", "BoltzTraP2, band interpolation and Boltzmann transport, 4 runs (12 atoms, 9 bands): from 5 s (84 irreducible k-points) to 14 s (1,296 irreducible k-points) on 4 vCPUs (AMD EPYC), summing to 30 s.", "Together these used 42 vCPU-minutes."]}}